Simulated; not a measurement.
{"material": "P6₃/mmc Hf(0001) on P2₁/c Sr₂B₂O₅(001)", "family": "metals on semiconductors and insulators", "design": {"substrate": "Sr2B2O5", "film": "Hf", "fit": 1}, "method": "One abrupt interface between two stoichiometric slabs in vacuum, at 0 K, with the film strained to the substrate. Indices are on the axes of each space group's standard setting. Each crystal was relaxed beforehand in r²SCAN+rVV10 in VASP. The learned potential PET-MAD ranked its faces and endings, and with D3 chose the arrangement, and but for magnetic metals and some other magnets set the film's thinning and inner displacements and each slab's far face, which DFT holds as they are. r²SCAN+rVV10 in our DFT code (PAW, 480 eV, dipole correction) relaxed up to 6 Å on each side of the interface, and the same atoms of each slab alone, for up to three pairs of endings. The values are those of the pair with the highest work of separation less the cost of its two cuts, which is the potential's less what the bare slabs gain in DFT. Band edges are those of the unstrained bulk crystals in HSE06, plus any spin–orbit shift from r²SCAN in VASP, lined up by the atoms' potentials in each slab's middle, and followed to the interface along any field there.", "check_against_measurements": {"summary": "The barriers were compared with published measurements on 249 pairs, whatever face was measured and with a pair's two barriers related by its measured gap, and were 0.45 eV off for electrons and 0.53 for holes (root mean square), with the largest misses on wide gaps. Their differences between two substrates under one metal beat predicting none, though for electrons only narrowly without the gaps of over 5 eV, but those between two metals on one substrate didn't: they were 0.44 eV off against 0.38, though 70% of those measured at 0.2 eV or more had the right sign. The works were compared with those of 62 pairs, mostly from liquid drops on ceramics or glass and then raised by 28% (the median by which the solid metals' calculated surface energies exceed their liquids' measured surface tensions), and were 0.76 J/m² too high on average, most of all on nitrides, SiC and diamond, and their differences were worse than predicting none (1.04 against 0.54 J/m²). The dipole is unchecked. Where two metals' barriers were calculated to differ by 0.65 eV or more, the measured difference was typically a third of that, so a ranking of metals is the calculation's, and may not hold in real contacts. The 25 electron barriers that were calculated at 0.6 eV or less, with 1.5 eV or more for holes, were 0.5 eV too low on average. About a fifth of the library was added after this comparison: most of its magnets, ordered alloys and semimetals, every crystal of over 24 atoms, and those with Pr, Nd or a noble gas. Eleven electron barriers with those metals, seven of them Cr's, were then 0.77 eV off, or 0.43 without Cr on BN, which was 2.2 eV too low. Three more were stopped unfinished.", "properties": {"electron barrier": {"bar": "missed, with an error in a change of substrate of 0.63 eV, against a bar of 0.40 and 1.31 for predicting no change", "least_change_taken_as_resolved": "0.65 eV"}, "hole barrier": {"bar": "missed, with an error in a change of substrate of 0.80 eV, against a bar of 0.40 and 1.71 for predicting no change", "least_change_taken_as_resolved": "0.8 eV"}}, "failed": {"a barrier's change between two metals on one substrate": "an error of 0.44 eV, against a bar of 0.40 and 0.38 for predicting no change", "work of separation": "an error in a change of 1.04 J/m², against a bar of 0.45 and 0.54 for predicting no change"}}, "known_limit": "Against measurements of liquid metals on crystals with a gap, this method's works of separation did worse than predicting no change. They are those of ideal, clean faces, and can be many times the measured ones, above all on diamond, SiC and nitrides.", "warnings": ["Only those faces of Sr₂B₂O₅ that have small cells were tried, so it may have one of lower energy.", "Nothing tests how far the two crystals would react in time, or whether this interface could be grown. Other faces, endings or oxygen contents can give very different values."], "caution": "Some of these results are doubtful; see the notes after them.", "substrate": {"formula": "Sr2B2O5", "space_group": "P2_1/c", "lattice_lengths_A": [7.723, 5.335, 11.824], "face": "(001)", "cells_in_the_ending": 1, "outer_planes_before_relaxing": "SrO₂, SrO at 0.4 Å, B₂O at 1.0 Å, O₂ at 2.0 Å", "on_the_relaxed_bare_face": "each element's outermost atom lies at a depth of 0.0 Å for O, 0.3 Å for Sr and 0.9 Å for B", "hse06_gap_eV": 6.17, "r2scan_rvv10_gap_without_spin_orbit_coupling_eV": 4.93, "spin_orbit_coupling_included": true, "bare_ionisation_energy_eV": 6.19, "bare_electron_affinity_eV": 0.02}, "film": {"formula": "Hf", "space_group": "P6_3/mmc", "lattice_lengths_A": [3.183, 3.183, 5.022], "face": "(0001)", "cells_in_the_ending": 1, "outer_planes_before_relaxing": "Hf, Hf at 2.5 Å", "note": "The lattice lengths are the unstrained crystal's, and the bare levels the strained film's.", "bare_work_function_eV": 4.74}, "fit": "10 cells of Hf(0001) on 2 of Sr₂B₂O₅(001), with [1-100] along [010], in 82.4 Å² and 194 atoms; the film is strained by −2.9% and −3.2% in the plane and +1.2% along its normal", "values": {"electron_barrier_eV": 1.44, "hole_barrier_eV": 4.72, "work_of_separation_J_per_m2": 1.45, "shortest_distance_across_A": 2.06, "interface_dipole_eV": 3.28}, "standard_errors": {}, "definitions": {"electron_barrier_eV": "The substrate's conduction edge less the Fermi level.", "hole_barrier_eV": "The Fermi level less the substrate's valence edge.", "work_of_separation_J_per_m2": "The energy to part the interface into two relaxed slabs, with the film still strained.", "shortest_distance_across_A": "The shortest distance between an atom of the substrate and one of the film.", "interface_dipole_eV": "How far joining raises the film's levels against the substrate's, from where a common vacuum level puts them."}, "search": ["the learned potential PET-MAD, with D3's dispersion, relaxed 32 placings, and has a work of separation of 1.62 J/m² for this one", "Sr₂B₂O₅ ends, before relaxing and in one cell of its face, in SrO₂, SrO at 0.4 Å, B₂O at 1.0 Å, O₂ at 2.0 Å", "Hf ends, before relaxing and in one cell of its face, in Hf, Hf at 2.5 Å"], "other_endings": [], "bonding": "shortest distance across 2.06 Å (Hf–O, the film's atom first); contacts within 1.17 times their covalent radii and 0.7 Å of both atoms' shortest: Hf–O 4.9 per nm² at 2.06–2.10 Å, Hf–Sr 9.7 per nm² at 3.37–4.17 Å", "structure": {"cell_A": [[5.335, 0.0, 0.0], [0.0, 15.445, 0.0], [0.0, 0.0, 48.0]], "symbols": "O Sr O O Sr B B O O O O B B Sr O O Sr O O Sr O O Sr B B O O O O B B Sr O O Sr O O Sr O O Sr B B O O O O B B Sr O O Sr O O Sr O O Sr B B O O O O B B Sr O O Sr O O Sr O O Sr B B O O O O B B Sr O O Sr O O Sr O O Sr B B O O O O B B Sr O O Sr O O Sr O O Sr B B O O O O B B Sr O O Sr O O Sr O O Sr B B O O O O B B Sr O O Sr O Hf Hf Hf Hf Hf Hf Hf Hf Hf Hf Hf Hf Hf Hf Hf Hf Hf Hf Hf Hf Hf Hf Hf Hf Hf Hf Hf Hf Hf Hf Hf Hf Hf Hf Hf Hf Hf Hf Hf Hf Hf Hf Hf Hf Hf Hf Hf Hf Hf Hf", "substrate_atoms": 144, "positions_from_the_learned_potential_A": [[4.66, 6.99, 6.71], [3.1, 1.36, 6.98], [4.44, 3.32, 7.17], [1.51, 3.15, 7.0], [2.91, 5.23, 7.23], [0.36, 3.57, 7.56], [0.14, 7.44, 7.68], [1.49, 7.33, 7.8], [4.73, 0.46, 8.69], [0.6, 4.43, 8.71], [3.78, 5.24, 9.54], [5.13, 5.14, 9.66], [4.94, 1.27, 9.83], [2.41, 7.31, 10.26], [3.79, 1.73, 10.4], [0.82, 1.46, 10.4], [2.19, 3.53, 10.6], [0.54, 5.65, 10.69], [3.18, 7.28, 12.61], [4.85, 1.72, 12.71], [3.49, 3.8, 12.86], [1.13, 3.5, 12.94], [5.09, 5.65, 13.04], [2.3, 3.96, 13.48], [2.42, 0.1, 13.61], [1.07, 0.01, 13.75], [3.22, 0.87, 14.53], [2.12, 4.72, 14.66], [4.26, 5.58, 15.45], [2.92, 5.49, 15.59], [3.04, 1.63, 15.72], [0.24, 7.67, 16.15], [4.2, 2.08, 16.26], [1.85, 1.79, 16.34], [0.48, 3.87, 16.49], [2.16, 6.03, 16.58], [4.83, 7.64, 18.52], [3.15, 2.08, 18.61], [4.52, 4.15, 18.76], [1.54, 3.86, 18.84], [2.91, 6.0, 18.94], [0.37, 4.31, 19.38], [0.25, 0.46, 19.51], [1.6, 0.37, 19.65], [4.78, 1.22, 20.43], [0.55, 5.08, 20.56], [3.74, 5.93, 21.35], [5.09, 5.84, 21.49], [4.96, 1.99, 21.62], [2.43, 0.3, 22.06], [3.8, 2.44, 22.16], [0.82, 2.15, 22.24], [2.19, 4.23, 22.39], [0.51, 6.38, 22.48], [3.29, 0.55, 24.65], [4.91, 2.41, 24.46], [3.42, 4.42, 24.59], [1.07, 4.3, 24.86], [4.93, 6.32, 24.68], [2.3, 4.66, 25.27], [2.24, 0.88, 25.42], [0.99, 0.41, 25.27], [2.31, 1.82, 26.53], [2.29, 5.39, 26.5], [4.54, 6.02, 27.18], [3.22, 5.89, 27.42], [3.33, 2.36, 27.33], [0.53, 0.31, 27.8], [4.62, 2.27, 27.0], [2.88, 3.05, 28.43], [0.6, 4.11, 27.9], [2.59, 6.29, 28.57], [4.66, 14.72, 6.71], [3.1, 9.08, 6.98], [4.44, 11.05, 7.17], [1.51, 10.87, 7.0], [2.91, 12.95, 7.23], [0.36, 11.29, 7.56], [0.14, 15.16, 7.68], [1.49, 15.05, 7.8], [4.73, 8.19, 8.69], [0.6, 12.16, 8.71], [3.78, 12.96, 9.54], [5.13, 12.86, 9.66], [4.94, 8.99, 9.83], [2.41, 15.03, 10.26], [3.79, 9.45, 10.4], [0.82, 9.18, 10.4], [2.19, 11.25, 10.6], [0.54, 13.37, 10.69], [3.18, 15.01, 12.61], [4.85, 9.44, 12.71], [3.49, 11.52, 12.86], [1.13, 11.23, 12.94], [5.09, 13.37, 13.04], [2.3, 11.68, 13.48], [2.42, 7.82, 13.61], [1.07, 7.73, 13.75], [3.22, 8.59, 14.53], [2.12, 12.44, 14.66], [4.26, 13.3, 15.45], [2.92, 13.21, 15.59], [3.04, 9.35, 15.72], [0.24, 15.39, 16.15], [4.2, 9.81, 16.26], [1.85, 9.52, 16.34], [0.48, 11.59, 16.49], [2.16, 13.75, 16.58], [4.83, 15.36, 18.52], [3.15, 9.8, 18.61], [4.52, 11.87, 18.76], [1.54, 11.58, 18.84], [2.91, 13.72, 18.94], [0.37, 12.04, 19.38], [0.25, 8.18, 19.51], [1.6, 8.09, 19.65], [4.78, 8.95, 20.43], [0.55, 12.8, 20.56], [3.74, 13.66, 21.35], [5.09, 13.57, 21.49], [4.96, 9.71, 21.62], [2.43, 8.02, 22.06], [3.8, 10.16, 22.16], [0.82, 9.87, 22.24], [2.19, 11.95, 22.39], [0.51, 14.11, 22.48], [3.19, 8.1, 24.48], [4.78, 10.16, 24.59], [3.27, 12.29, 24.67], [0.97, 12.04, 25.24], [4.89, 14.06, 24.68], [2.23, 12.46, 25.5], [2.24, 8.58, 25.31], [0.95, 8.2, 25.4], [2.61, 9.69, 26.15], [2.33, 13.2, 26.76], [4.63, 13.73, 27.19], [3.33, 13.93, 27.46], [3.34, 9.68, 27.35], [0.62, 7.94, 27.96], [4.66, 9.93, 27.29], [2.63, 9.43, 28.49], [0.62, 11.81, 27.94], [2.89, 14.91, 28.34], [0.06, 1.44, 41.29], [0.95, 15.34, 38.82], [0.06, 1.45, 36.24], [0.98, 15.34, 33.75], [0.33, 1.43, 31.25], [0.06, 4.53, 41.29], [0.95, 2.98, 38.82], [0.06, 4.54, 36.24], [0.94, 2.97, 33.77], [0.27, 4.53, 31.36], [2.73, 2.99, 41.29], [3.61, 1.44, 38.82], [2.73, 2.99, 36.24], [3.59, 1.46, 33.45], [2.94, 2.96, 30.49], [0.06, 7.62, 41.29], [0.95, 6.07, 38.82], [0.06, 7.62, 36.24], [0.94, 6.07, 33.78], [0.22, 7.64, 31.38], [2.73, 6.08, 41.29], [3.61, 4.53, 38.82], [2.73, 6.08, 36.24], [3.56, 4.53, 33.51], [2.82, 6.14, 30.6], [0.06, 10.71, 41.29], [0.95, 9.16, 38.82], [0.06, 10.71, 36.24], [0.97, 9.18, 33.77], [0.18, 10.69, 31.33], [2.73, 9.16, 41.29], [3.61, 7.62, 38.82], [2.73, 9.17, 36.24], [3.56, 7.6, 33.56], [2.81, 9.27, 30.56], [0.06, 13.8, 41.29], [0.95, 12.25, 38.82], [0.06, 13.8, 36.24], [0.94, 12.27, 33.75], [0.24, 13.82, 31.27], [2.73, 12.25, 41.29], [3.61, 10.71, 38.82], [2.73, 12.26, 36.24], [3.61, 10.67, 33.63], [2.77, 12.25, 31.23], [2.73, 15.34, 41.29], [3.61, 13.8, 38.82], [2.73, 15.35, 36.24], [3.63, 13.85, 33.6], [2.95, 15.23, 30.42]], "relaxed_positions_A": [[4.66, 6.99, 6.71], [3.1, 1.36, 6.98], [4.44, 3.32, 7.17], [1.51, 3.15, 7.0], [2.91, 5.23, 7.23], [0.36, 3.57, 7.56], [0.14, 7.44, 7.68], [1.49, 7.33, 7.8], [4.73, 0.46, 8.69], [0.6, 4.43, 8.71], [3.78, 5.24, 9.54], [5.13, 5.14, 9.66], [4.94, 1.27, 9.83], [2.41, 7.31, 10.26], [3.79, 1.73, 10.4], [0.82, 1.46, 10.4], [2.19, 3.53, 10.6], [0.54, 5.65, 10.69], [3.18, 7.28, 12.61], [4.85, 1.72, 12.71], [3.49, 3.8, 12.86], [1.13, 3.5, 12.94], [5.09, 5.65, 13.04], [2.3, 3.96, 13.48], [2.42, 0.1, 13.61], [1.07, 0.01, 13.75], [3.22, 0.87, 14.53], [2.12, 4.72, 14.66], [4.26, 5.58, 15.45], [2.92, 5.49, 15.59], [3.04, 1.63, 15.72], [0.24, 7.67, 16.15], [4.2, 2.08, 16.26], [1.85, 1.79, 16.34], [0.48, 3.87, 16.49], [2.16, 6.03, 16.58], [4.83, 7.64, 18.52], [3.15, 2.08, 18.61], [4.52, 4.15, 18.76], [1.54, 3.86, 18.84], [2.91, 6.0, 18.94], [0.37, 4.31, 19.38], [0.25, 0.46, 19.51], [1.6, 0.37, 19.65], [4.78, 1.22, 20.43], [0.55, 5.08, 20.56], [3.74, 5.93, 21.35], [5.09, 5.84, 21.49], [4.96, 1.99, 21.62], [2.43, 0.3, 22.06], [3.8, 2.44, 22.16], [0.82, 2.15, 22.24], [2.19, 4.23, 22.39], [0.51, 6.38, 22.48], [3.3, 0.52, 24.55], [4.9, 2.44, 24.51], [3.43, 4.44, 24.56], [1.08, 4.33, 24.74], [4.92, 6.33, 24.73], [2.29, 4.68, 25.23], [2.26, 0.88, 25.34], [1.0, 0.45, 25.2], [2.37, 1.82, 26.43], [2.26, 5.4, 26.45], [4.48, 6.08, 27.18], [3.19, 5.84, 27.44], [3.32, 2.35, 27.32], [0.57, 0.45, 27.82], [4.63, 2.39, 27.02], [2.77, 2.87, 28.46], [0.61, 4.22, 28.04], [2.54, 6.03, 28.62], [4.66, 14.72, 6.71], [3.1, 9.08, 6.98], [4.44, 11.05, 7.17], [1.51, 10.87, 7.0], [2.91, 12.95, 7.23], [0.36, 11.29, 7.56], [0.14, 15.16, 7.68], [1.49, 15.05, 7.8], [4.73, 8.19, 8.69], [0.6, 12.16, 8.71], [3.78, 12.96, 9.54], [5.13, 12.86, 9.66], [4.94, 8.99, 9.83], [2.41, 15.03, 10.26], [3.79, 9.45, 10.4], [0.82, 9.18, 10.4], [2.19, 11.25, 10.6], [0.54, 13.37, 10.69], [3.18, 15.01, 12.61], [4.85, 9.44, 12.71], [3.49, 11.52, 12.86], [1.13, 11.23, 12.94], [5.09, 13.37, 13.04], [2.3, 11.68, 13.48], [2.42, 7.82, 13.61], [1.07, 7.73, 13.75], [3.22, 8.59, 14.53], [2.12, 12.44, 14.66], [4.26, 13.3, 15.45], [2.92, 13.21, 15.59], [3.04, 9.35, 15.72], [0.24, 15.39, 16.15], [4.2, 9.81, 16.26], [1.85, 9.52, 16.34], [0.48, 11.59, 16.49], [2.16, 13.75, 16.58], [4.83, 15.36, 18.52], [3.15, 9.8, 18.61], [4.52, 11.87, 18.76], [1.54, 11.58, 18.84], [2.91, 13.72, 18.94], [0.37, 12.04, 19.38], [0.25, 8.18, 19.51], [1.6, 8.09, 19.65], [4.78, 8.95, 20.43], [0.55, 12.8, 20.56], [3.74, 13.66, 21.35], [5.09, 13.57, 21.49], [4.96, 9.71, 21.62], [2.43, 8.02, 22.06], [3.8, 10.16, 22.16], [0.82, 9.87, 22.24], [2.19, 11.95, 22.39], [0.51, 14.11, 22.48], [3.21, 8.16, 24.48], [4.8, 10.16, 24.63], [3.33, 12.25, 24.62], [1.02, 12.05, 25.14], [4.92, 14.07, 24.71], [2.27, 12.46, 25.44], [2.23, 8.59, 25.32], [0.94, 8.22, 25.31], [2.55, 9.6, 26.29], [2.37, 13.2, 26.69], [4.63, 13.86, 27.16], [3.32, 13.96, 27.43], [3.46, 9.54, 27.38], [0.65, 7.96, 27.98], [4.71, 9.99, 27.2], [2.98, 8.94, 28.51], [0.57, 11.93, 27.94], [2.81, 14.85, 28.35], [0.05, 1.22, 41.29], [0.94, 15.12, 38.82], [0.05, 1.22, 36.24], [1.0, 15.11, 33.68], [0.29, 1.22, 31.27], [0.05, 4.31, 41.29], [0.94, 2.76, 38.82], [0.05, 4.31, 36.24], [0.95, 2.75, 33.76], [0.2, 4.3, 31.38], [2.72, 2.76, 41.29], [3.6, 1.22, 38.82], [2.72, 2.77, 36.24], [3.58, 1.25, 33.46], [2.92, 2.73, 30.52], [0.05, 7.39, 41.29], [0.94, 5.85, 38.82], [0.05, 7.4, 36.24], [0.94, 5.84, 33.79], [0.24, 7.4, 31.39], [2.72, 5.85, 41.29], [3.6, 4.3, 38.82], [2.72, 5.86, 36.24], [3.54, 4.3, 33.54], [2.79, 5.89, 30.67], [0.05, 10.48, 41.29], [0.94, 8.94, 38.82], [0.05, 10.49, 36.24], [1.0, 8.98, 33.72], [0.21, 10.46, 31.28], [2.72, 8.94, 41.29], [3.6, 7.39, 38.82], [2.72, 8.94, 36.24], [3.56, 7.37, 33.56], [2.96, 8.99, 30.58], [0.05, 13.57, 41.29], [0.94, 12.03, 38.82], [0.05, 13.58, 36.24], [0.9, 12.05, 33.72], [0.19, 13.6, 31.25], [2.72, 12.03, 41.29], [3.6, 10.48, 38.82], [2.72, 12.03, 36.24], [3.64, 10.42, 33.58], [2.73, 12.03, 31.27], [2.72, 15.12, 41.29], [3.6, 13.57, 38.82], [2.72, 15.12, 36.24], [3.64, 13.67, 33.56], [2.92, 15.04, 30.44]], "largest_force_eV_per_A": 0.027}, "notes_on_the_results": {"warnings": ["The joined cell has rearranged, moving an atom of O in Sr₂B₂O₅ by 1.7 Å, and another search could end elsewhere."]}, "run_times": ["structure search with the learned potential PET-MAD and D3 (194 atoms): 596 s on 16 vCPUs (AMD EPYC).", "r²SCAN+rVV10 potentials and edges of a bulk crystal in our DFT code (36 atoms): 8 s on 16 vCPUs (AMD EPYC).", "HSE06 band edges of a bulk crystal in our DFT code (36 atoms): 28 s on 60 vCPUs (AMD EPYC).", "r²SCAN+rVV10 relaxation of a slab in our DFT code (194 atoms): 7,262 s on 16 vCPUs (Intel Xeon).", "r²SCAN+rVV10 relaxation of a slab in our DFT code, 4 runs (50 to 194 atoms): 286 to 4,131 s each on 16 vCPUs (Intel Xeon).", "r²SCAN+rVV10 single point of a slab in our DFT code, 3 runs (50 to 194 atoms): 144 to 591 s each on 16 vCPUs (Intel Xeon)."]}